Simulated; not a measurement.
{"film": "amorphous InGaZnO₄", "defect": "one added F", "method": "Plane-wave PAW DFT in our DFT code, at the one k-point (¼, ¼, ¼) and at the film's own fixed lattice. r²SCAN found the structures, with the middle of a smooth cutoff at 330 eV in the searches and then at 540 eV. HSE06, DD-PBE0 and HISS are single points at those structures, at 510 eV. DD-PBE0 has 1/ε∞ = 0.276 of exact exchange, by the film's calculated ε∞, and HISS is a double range-separated hybrid. An even number of electrons was relaxed without spin, and then tested for a lower magnetic state in r²SCAN, but not in the hybrids. \"HSE06, relaxed\" is no single point, but has each structure converged again in HSE06. At each charge DFT relaxed starting structures about the site. Where a first round of those gave a form of the wanted sort, with an even number of electrons, a learned potential proposed more. The lowest form of that sort was taken, which needn't be the lowest in the cell. Where hops were searched, it then settled, step by step, into any lower minimum that it reaches with its charge kept, either over less than 0.2 eV or, if that minimum is no hop away, by a way no higher than its lowest hop. The film wasn't annealed about it. Only the ion F⁻ was searched, between the film's atoms or in the place of an O that it pushes out. The first starts lay within about 3.5 Å of the chosen O, and were followed wherever they relaxed to. A hop moves the defect by over 1.5 Å, or changes which anions are bonded to each other. It keeps its charge all the way, and in r²SCAN has a barrier back of at least 0.15 eV. Ways on which the charge leaves for a band weren't aimed at, and don't count. A move of under 2.5 Å counts only if the ion both loses a metal and gains one. Changing places with an O was hardly searched. A hop may only cross the void that it's in, and leaving that can take several times as much, so the lowest doesn't show how mobile it is. A hop's barrier is r²SCAN's highest saddle over the start, with no zero-point energy or correction for images. Where it has several, those within 0.1 eV of that one were tested too, and some lower ones, as where its prefactor is large. Its rate adds the waiting time over any of them that lengthens the wait by a quarter or more in some method. An untested one may still be the slowest. A rate is along that one way, and counts no time in any minimum but the start. A hop's end may fall further. A single hop may be undone, so these aren't the activation energies of diffusion. Rates are from harmonic transition-state theory with quantum modes and no thermal expansion, times Skodje and Truhlar's tunnelling factor for a parabolic barrier. A prefactor is one saddle's rate divided by exp(−barrier/kT), so it includes the zero-point energy, which the barrier leaves out. Every method's rate has r²SCAN's prefactor, in which any other mode within 15 cm⁻¹ of zero counts as 15. A hop is a site's lowest of its sort in r²SCAN, even where the defect would sooner ionise. A site has no value where none of that sort was converged, and may have none where its search suggests a lower one, so those that have one needn't be typical. Nor has it one in a method in which the hop is shallow, with a filled level at its start or a counted saddle over the conduction edge or within 0.3 eV of it. Of a site's hops that end with the same sort of bonds among anions, only the lowest counts, and none does where a lower way was left unjoined. Two sites that lead to one form and hop count once. Each quantity is over the sites that have it in all the methods shown, if there are at least four, and a method that lacks over a fifth of its sites isn't shown. Any groups are by the metals about the defect's anion at the start.", "film's_making": "The film is modelled by 8 cubic, periodic and stoichiometric cells of 168 atoms, with no surface and no hydrogen of their own. A learned potential cooled each from a melt, at 10 K/ps from 1,900 to 700 K, at no pressure. r²SCAN relaxed the cells to zero pressure, though a cube keeps a shear stress of about 1 GPa, and aged them: it put a vacancy (neutral, and +2) or a proton at each O, or a hydride beside each metal atom, relaxed, undid that and relaxed again, and kept any form that was over 0.04 eV lower with no O–O or metal–metal bond. A wider search can still find lower ones. A sputtered or ALD film isn't made so, and its structure may differ.", "known_errors": {"hops": "At 14 sites of seven such defects in two compositions, r²SCAN's search was repeated with about twice the starts and paths. Two, of F and Cl in an O's place, found lower starts and hadn't ended. Of the others' 14 lowest barriers, eight stayed within 0.05 eV, and six fell, by 3 to 23%, so a lower hop is often missed. Converged again in cells four times as large, in r²SCAN at the lower cutoff, 13 barriers moved by 0.06 eV (root mean square; 4% of their mean), and one of them by about 20%. Another, which moves 26 atoms, didn't converge there. At the same structures, 94 r²SCAN barriers, none of them O₂'s, differed in VASP by 0.05 eV (root mean square; 4% of their mean), and the oxide ion's by 9%. Against the RPA at the same structures, 131 barriers of F, Cl, N₂ and the oxide ion differed by 8% in r²SCAN, 4% in HSE06, 5% in DD-PBE0 and 14% in HISS (root mean squares, over their mean of 1.3 eV). These defects' prefactors weren't tested, and nor was the harmonic approximation."}, "lab_check": {"hops": "We know of no measured barrier or rate that is surely this defect's, so these values are unchecked."}, "density_g/cm³": 5.84, "sites": "32 in 8 cells, each an O that was chosen at random, apart from its cell's others", "of_which_are_in_a_lower_form_of_their_cell,_to_which_the_defect_led,_and_needn't_be_typical": 7, "sites_at_which_a_hop_was_found,_by_charge": {"−1": 32}, "the barrier of the lowest hop found at charge −1 (F moves to another place), in eV": {"sites": 25, "mean": {"r²SCAN": 0.97, "HSE06": 1.01, "DD-PBE0": 1.02, "HISS": 1.09, "HSE06, relaxed": 1.01}, "standard_deviation": {"r²SCAN": 0.36, "HSE06": 0.4, "DD-PBE0": 0.41, "HISS": 0.47, "HSE06, relaxed": 0.4}, "least": {"r²SCAN": 0.36, "HSE06": 0.36, "DD-PBE0": 0.36, "HISS": 0.21, "HSE06, relaxed": 0.36}, "most": {"r²SCAN": 1.75, "HSE06": 1.82, "DD-PBE0": 1.83, "HISS": 1.98, "HSE06, relaxed": 1.81}, "HSE06's_mean_by_the_metals": {"GaZn": "0.75 at 4 sites", "In2": "1.08 at 4 sites", "InZn2": "1.07 at 3 sites", "Zn3": "0.76 at 3 sites"}}, "log10 of the rate per second of the lowest hop found at charge −1 (F moves to another place), at 100 °C": {"sites": 24, "mean": {"r²SCAN": -0.2, "HSE06": -0.8, "DD-PBE0": -1.0, "HISS": -1.9, "HSE06, relaxed": -0.8}, "standard_deviation": {"r²SCAN": 4.9, "HSE06": 5.4, "DD-PBE0": 5.5, "HISS": 6.2, "HSE06, relaxed": 5.4}}, "log10 of the rate per second of the lowest hop found at charge −1 (F moves to another place), at 250 °C": {"sites": 24, "mean": {"r²SCAN": 3.5, "HSE06": 3.1, "DD-PBE0": 3.0, "HISS": 2.3, "HSE06, relaxed": 3.1}, "standard_deviation": {"r²SCAN": 3.5, "HSE06": 3.8, "DD-PBE0": 3.9, "HISS": 4.4, "HSE06, relaxed": 3.8}}, "log10 of the rate per second of the lowest hop found at charge −1 (F moves to another place), at 400 °C": {"sites": 24, "mean": {"r²SCAN": 5.6, "HSE06": 5.2, "DD-PBE0": 5.1, "HISS": 4.6, "HSE06, relaxed": 5.2}, "standard_deviation": {"r²SCAN": 2.8, "HSE06": 3.0, "DD-PBE0": 3.0, "HISS": 3.4, "HSE06, relaxed": 3.0}}}